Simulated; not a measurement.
{"material": "Pm-3m ScF₃(110) on R-3m KPrO₂(0001)", "family": "junctions of semiconductors and insulators", "design": {"substrate": "KPrO2", "film": "ScF3", "fit": 1}, "method": "One abrupt interface between two stoichiometric slabs in vacuum, at 0 K, with the film strained to the substrate. Indices are on the axes of each space group's standard setting. Each crystal was relaxed beforehand in r²SCAN+rVV10 in VASP. The learned potential PET-MAD ranked its faces and endings, and with D3 chose the arrangement, and but for magnetic metals and some other magnets set the film's thinning and inner displacements and each slab's far face, which DFT holds as they are. r²SCAN+rVV10 in our DFT code (PAW, 480 eV, dipole correction) relaxed up to 6 Å on each side of the interface, and the same atoms of each slab alone, for up to three pairs of endings. The values are those of the pair with the highest work of separation less the cost of its two cuts, which is the potential's less what the bare slabs gain in DFT. Band edges are those of the unstrained bulk crystals in HSE06, plus any spin–orbit shift from r²SCAN in VASP, lined up by the atoms' potentials in each slab's middle, and followed to the interface along any field there.", "check_against_measurements": {"summary": "The valence offsets were compared with published measurements on 103 pairs, whatever face was measured, and the conduction offsets on 40, many of them derived from measured gaps. They were 0.91 and 0.93 eV off (root mean square). Half of the valence offsets were within 0.38 eV, but 19 missed by over 1 eV, and the worst by 3.9 eV. Sorted afterwards, those with a face that is said to be made neutral by a partly filled plane, or with a warning of a field, did no better than predicting no change, and those with a gap of over 6 eV were about 1.2 eV off. The work and the dipole are unchecked. About a fifth of the library was added after this comparison: most of its magnets, ordered alloys and semimetals, every crystal of over 24 atoms, and those with Pr, Nd or a noble gas.", "properties": {"valence offset": {"bar": "missed, with a mean error in a change of 0.92 eV, against a bar of 0.35 and 1.76 for predicting no change", "least_change_taken_as_resolved": "0.95 eV"}, "conduction offset": {"bar": "missed, with a mean error in a change of 0.70 eV, against a bar of 0.35 and 1.42 for predicting no change", "least_change_taken_as_resolved": "0.95 eV"}}}, "warnings": ["The 4f electrons of Pr are held in the core, as for a trivalent atom, by pslibrary's PAW files with an added f projector that was set by agreement with VASP.", "In real KPrO₂, 4f levels can lie inside this gap, which may then be narrower by over 1 eV, with a higher valence edge, and neither code has them.", "Nothing tests how far the two crystals would react in time, or whether this interface could be grown. Other faces, endings or oxygen contents can give very different values."], "caution": "Some of these results are doubtful; see the notes after them.", "substrate": {"formula": "KPrO2", "space_group": "R-3m", "lattice_lengths_A": [3.647, 3.647, 18.618], "face": "(0001)", "cells_in_the_ending": 2, "outer_planes_before_relaxing": "K, O₂ at 1.9 Å", "on_the_relaxed_bare_face": "each element's outermost atom lies at a depth of 0.0 Å for K, 1.5 Å for O and 2.7 Å for Pr", "hse06_gap_eV": 5.02, "r2scan_rvv10_gap_without_spin_orbit_coupling_eV": 4.01, "spin_orbit_coupling_included": true, "bare_ionisation_energy_eV": 2.58, "bare_electron_affinity_eV": -2.44}, "film": {"formula": "ScF3", "space_group": "Pm-3m", "lattice_lengths_A": [4.032, 4.032, 4.032], "face": "(110)", "cells_in_the_ending": 1, "outer_planes_before_relaxing": "F, ScF at 1.4 Å, F₂ at 2.9 Å (the cut goes through a plane of F₂, and leaves it partly filled, with F)", "on_the_relaxed_bare_face": "each element's outermost atom lies at a depth of 0.0 Å for F and 1.8 Å for Sc", "note": "The lattice lengths are the unstrained crystal's, and the bare levels the strained film's.", "hse06_gap_eV": 8.79, "r2scan_rvv10_gap_without_spin_orbit_coupling_eV": 6.98, "spin_orbit_coupling_included": false, "bare_ionisation_energy_eV": 12.93, "bare_electron_affinity_eV": 4.14}, "fit": "5 cells of ScF₃(110) on 10 of KPrO₂(0001), with [1-1-2] along [5-1-40], in 115.2 Å² and 260 atoms; the film is strained by +4.9% and −4.4% in the plane and −0.9% along its normal", "values": {"valence_offset_eV": -7.32, "conduction_offset_eV": -3.55, "work_of_separation_J_per_m2": 0.19, "shortest_distance_across_A": 2.67, "interface_dipole_eV": 3.03, "alignment": "staggered (type II), with the lower conduction edge in ScF₃ and the higher valence edge in KPrO₂"}, "standard_errors": {}, "definitions": {"valence_offset_eV": "The film's valence edge less the substrate's.", "conduction_offset_eV": "The film's conduction edge less the substrate's.", "work_of_separation_J_per_m2": "The energy to part the interface into two relaxed slabs, with the film still strained.", "shortest_distance_across_A": "The shortest distance between an atom of the substrate and one of the film.", "interface_dipole_eV": "How far joining raises the film's levels against the substrate's, from where a common vacuum level puts them."}, "search": ["the learned potential PET-MAD, with D3's dispersion, relaxed 32 placings, and has a work of separation of 0.83 J/m² for this one", "KPrO₂(0001) is made neutral by a partly filled outer plane, and ends, before relaxing and in 2 cells of its face, in K, O₂ at 1.9 Å", "ScF₃ ends, before relaxing and in one cell of its face, in F, ScF at 1.4 Å, F₂ at 2.9 Å (the cut goes through a plane of F₂, and leaves it partly filled, with F)", "the potential has no spin, and was given La in place of Pr"], "other_endings": [], "bonding": "shortest distance across 2.67 Å (F–K, the film's atom first); contacts within 1.17 times their covalent radii and 0.7 Å of both atoms' shortest: F–K 5.2 per nm² at 2.67–3.00 Å", "structure": {"cell_A": [[-1.824, -9.475, 0.0], [10.941, -6.317, 0.0], [0.0, 0.0, 53.76]], "symbols": "K O O Pr Pr O O K K O O Pr Pr O O K K O O Pr Pr O O K K O O Pr Pr O O K K O O Pr Pr O O K K O O Pr Pr O O K K O O Pr Pr O O K K O O Pr Pr O O K K O O Pr Pr O O K K O O Pr Pr O O K K O O Pr Pr O O K K O O Pr Pr O O K K O O Pr Pr O O K K O O Pr Pr O O K K O O Pr Pr O O K F Sc F F F Sc F F F Sc F F F Sc F F F Sc F F F Sc F F F Sc F F F Sc F F F Sc F F F Sc F F F Sc F F F Sc F F F Sc F F F Sc F F F Sc F F F Sc F F F Sc F F F Sc F F F Sc F F F Sc F F F Sc F F F Sc F F F Sc F F F Sc F F F Sc F F F Sc F F F Sc F F F Sc F F F Sc F F F Sc F F F Sc F F F Sc F F F Sc F F F Sc F F F Sc F F", "substrate_atoms": 120, "positions_from_the_learned_potential_A": [[5.3, -3.26, 6.71], [3.7, -4.18, 8.49], [7.18, -4.27, 8.29], [5.47, -11.58, 9.44], [5.46, -5.27, 9.7], [3.69, -12.61, 10.86], [3.58, -6.35, 10.77], [5.47, -13.69, 12.68], [3.65, -4.21, 12.68], [5.47, -5.26, 14.57], [5.47, -11.58, 14.57], [3.65, -6.32, 15.79], [3.65, -12.63, 15.79], [5.47, -13.69, 17.0], [3.65, -4.21, 17.0], [5.47, -11.58, 18.89], [5.47, -5.26, 18.89], [5.44, -3.19, 20.65], [3.7, -6.28, 20.72], [3.64, -4.21, 22.09], [5.48, -13.69, 21.88], [5.4, -11.61, 23.04], [5.55, -5.21, 23.18], [3.81, -12.52, 24.96], [1.65, -9.58, 6.71], [0.06, -10.49, 8.49], [3.54, -10.59, 8.29], [3.65, -8.42, 9.44], [3.63, -2.11, 9.7], [1.86, -9.45, 10.86], [1.76, -3.19, 10.77], [3.65, -10.53, 12.68], [-0.0, -10.53, 12.68], [1.82, -11.58, 14.57], [3.65, -8.42, 14.57], [1.82, -3.16, 15.79], [1.82, -9.48, 15.79], [3.65, -10.53, 17.0], [-0.0, -10.53, 17.0], [3.65, -8.42, 18.89], [1.82, -11.58, 18.89], [1.79, -9.49, 20.65], [1.88, -3.11, 20.73], [1.82, -1.05, 22.1], [3.66, -10.53, 21.83], [3.6, -8.45, 22.98], [1.94, -11.51, 23.19], [2.08, -9.35, 24.85], [-0.17, -6.42, 6.71], [9.17, -13.65, 8.49], [1.71, -7.43, 8.29], [1.82, -5.26, 9.44], [-0.02, -8.43, 9.7], [0.04, -6.29, 10.86], [10.88, -6.35, 10.77], [1.82, -7.37, 12.68], [9.12, -13.69, 12.68], [-0.0, -8.42, 14.57], [1.82, -5.26, 14.57], [9.12, -15.79, 15.79], [-0.0, -6.32, 15.79], [1.82, -7.37, 17.0], [9.12, -13.69, 17.0], [1.82, -5.26, 18.89], [-0.0, -8.42, 18.89], [-0.04, -6.34, 20.64], [-1.76, -9.44, 20.76], [9.11, -13.69, 22.12], [1.83, -7.36, 21.84], [1.76, -5.3, 23.01], [0.12, -8.34, 23.22], [0.18, -6.12, 24.92], [8.94, -9.58, 6.71], [7.35, -10.49, 8.49], [-0.11, -4.27, 8.29], [0.0, -2.1, 9.44], [9.1, -11.59, 9.7], [9.16, -9.45, 10.86], [7.23, -12.67, 10.77], [-0.0, -4.21, 12.68], [7.29, -10.53, 12.68], [9.12, -11.58, 14.57], [-0.0, -2.11, 14.57], [7.29, -12.63, 15.79], [9.12, -9.48, 15.79], [-0.0, -4.21, 17.0], [7.29, -10.53, 17.0], [-0.0, -2.11, 18.89], [9.12, -11.58, 18.89], [9.08, -9.49, 20.66], [7.35, -12.6, 20.77], [7.29, -10.53, 22.13], [0.01, -4.2, 21.82], [-0.04, -2.15, 23.02], [9.24, -11.51, 23.19], [9.48, -9.41, 24.99], [7.12, -6.42, 6.71], [5.53, -7.34, 8.49], [9.01, -7.43, 8.29], [7.29, -14.74, 9.44], [7.28, -8.43, 9.7], [7.33, -6.29, 10.86], [5.41, -9.51, 10.77], [9.12, -7.37, 12.68], [5.47, -7.37, 12.68], [7.29, -8.42, 14.57], [7.29, -14.74, 14.57], [5.47, -9.48, 15.79], [7.29, -6.32, 15.79], [9.12, -7.37, 17.0], [5.47, -7.37, 17.0], [7.29, -14.74, 18.89], [7.29, -8.42, 18.89], [7.27, -6.33, 20.65], [5.53, -9.45, 20.73], [5.46, -7.38, 22.05], [9.12, -7.36, 21.89], [9.05, -5.3, 23.04], [7.38, -8.37, 23.2], [7.19, -6.36, 24.99], [0.98, -2.81, 47.05], [0.96, -2.79, 45.22], [2.41, -1.52, 44.86], [3.86, -5.96, 44.12], [2.06, -4.04, 44.12], [2.96, -5.0, 42.61], [4.41, -3.73, 42.49], [1.96, -3.9, 41.25], [3.96, -6.11, 41.25], [0.95, -2.79, 39.84], [2.41, -1.53, 39.84], [3.96, -6.11, 38.43], [1.96, -3.9, 38.43], [2.96, -5.0, 37.01], [4.42, -3.74, 37.01], [1.96, -3.9, 35.6], [3.96, -6.11, 35.6], [0.95, -2.79, 34.19], [2.41, -1.53, 34.19], [3.96, -6.11, 32.78], [1.96, -3.9, 32.78], [2.96, -4.99, 31.47], [4.59, -3.94, 31.32], [2.32, -3.69, 29.94], [3.67, -6.1, 29.87], [0.9, -2.78, 28.92], [0.28, -10.67, 28.57], [0.52, -3.08, 27.12], [4.99, -7.23, 47.05], [4.97, -7.21, 45.22], [6.43, -5.95, 44.86], [7.87, -10.39, 44.12], [6.07, -8.46, 44.12], [6.97, -9.43, 42.61], [8.42, -8.15, 42.49], [5.97, -8.32, 41.25], [7.97, -10.53, 41.25], [4.97, -7.22, 39.84], [6.42, -5.95, 39.84], [7.97, -10.53, 38.43], [5.97, -8.32, 38.43], [6.97, -9.43, 37.01], [8.43, -8.16, 37.01], [5.97, -8.32, 35.6], [7.97, -10.53, 35.6], [4.97, -7.22, 34.19], [6.42, -5.95, 34.19], [7.97, -10.53, 32.78], [5.97, -8.32, 32.78], [6.97, -9.42, 31.48], [8.31, -8.01, 31.25], [5.89, -8.6, 29.88], [7.91, -10.41, 29.92], [4.96, -7.2, 28.87], [6.42, -5.96, 29.48], [5.4, -6.97, 27.07], [9.0, -11.65, 47.05], [8.98, -11.64, 45.22], [-0.5, -4.05, 44.86], [0.94, -8.49, 44.12], [-0.86, -6.57, 44.12], [0.04, -7.53, 42.61], [1.49, -6.26, 42.49], [-0.96, -6.43, 41.25], [1.05, -8.64, 41.25], [8.98, -11.64, 39.84], [-0.5, -4.06, 39.84], [1.05, -8.64, 38.43], [-0.96, -6.43, 38.43], [0.04, -7.53, 37.01], [1.5, -6.27, 37.01], [-0.96, -6.43, 35.6], [1.05, -8.64, 35.6], [8.98, -11.64, 34.19], [-0.5, -4.06, 34.19], [1.05, -8.64, 32.78], [-0.96, -6.43, 32.78], [0.07, -7.54, 31.48], [1.33, -6.06, 31.24], [-1.0, -6.83, 29.84], [1.17, -8.5, 29.98], [9.06, -11.66, 28.94], [-0.32, -4.25, 29.54], [9.42, -11.45, 27.1], [2.07, -9.76, 47.05], [2.05, -9.74, 45.22], [3.51, -8.47, 44.86], [4.96, -12.91, 44.12], [3.16, -10.99, 44.12], [4.05, -11.95, 42.61], [5.5, -10.68, 42.49], [3.05, -10.85, 41.25], [5.06, -13.06, 41.25], [2.05, -9.74, 39.84], [3.51, -8.48, 39.84], [5.06, -13.06, 38.43], [3.05, -10.85, 38.43], [4.05, -11.95, 37.01], [5.51, -10.69, 37.01], [3.05, -10.85, 35.6], [5.06, -13.06, 35.6], [2.05, -9.74, 34.19], [3.51, -8.48, 34.19], [5.06, -13.06, 32.78], [3.05, -10.85, 32.78], [4.04, -11.96, 31.53], [5.52, -10.7, 31.44], [2.97, -10.94, 30.08], [4.95, -12.73, 29.84], [2.08, -9.83, 28.8], [3.41, -8.42, 28.38], [2.53, -10.59, 27.09], [7.91, -4.71, 47.05], [7.89, -4.69, 45.22], [7.52, -12.89, 44.86], [-0.15, -1.54, 44.12], [8.99, -5.94, 44.12], [9.89, -6.9, 42.61], [-1.42, -8.79, 42.49], [8.89, -5.79, 41.25], [-0.05, -1.69, 41.25], [7.88, -4.69, 39.84], [7.52, -12.9, 39.84], [-0.05, -1.69, 38.43], [8.89, -5.79, 38.43], [9.89, -6.9, 37.01], [-1.42, -8.79, 37.01], [8.89, -5.79, 35.6], [-0.05, -1.69, 35.6], [7.88, -4.69, 34.19], [7.52, -12.9, 34.19], [-0.05, -1.69, 32.78], [8.89, -5.79, 32.78], [9.89, -6.88, 31.49], [-1.24, -8.98, 31.37], [9.13, -5.66, 29.99], [10.61, -7.89, 29.84], [7.82, -4.63, 28.95], [7.45, -12.78, 28.62], [7.48, -4.78, 27.1]], "relaxed_positions_A": [[5.3, -3.26, 6.71], [3.7, -4.18, 8.49], [7.18, -4.27, 8.29], [5.47, -11.58, 9.44], [5.46, -5.27, 9.7], [3.69, -12.61, 10.86], [3.58, -6.35, 10.77], [5.47, -13.69, 12.68], [3.65, -4.21, 12.68], [5.47, -5.26, 14.57], [5.47, -11.58, 14.57], [3.65, -6.32, 15.79], [3.65, -12.63, 15.79], [5.47, -13.69, 17.0], [3.65, -4.21, 17.0], [5.47, -11.58, 18.89], [5.47, -5.26, 18.89], [5.43, -3.19, 20.72], [3.7, -6.28, 20.81], [3.64, -4.22, 22.13], [5.48, -13.68, 21.9], [5.39, -11.62, 23.09], [5.56, -5.2, 23.25], [3.82, -12.53, 24.91], [1.65, -9.58, 6.71], [0.06, -10.49, 8.49], [3.54, -10.59, 8.29], [3.65, -8.42, 9.44], [3.63, -2.11, 9.7], [1.86, -9.45, 10.86], [1.76, -3.19, 10.77], [3.65, -10.53, 12.68], [0.0, -10.53, 12.68], [1.82, -11.58, 14.57], [3.65, -8.42, 14.57], [1.82, -3.16, 15.79], [1.82, -9.48, 15.79], [3.65, -10.53, 17.0], [0.0, -10.53, 17.0], [3.65, -8.42, 18.89], [1.82, -11.58, 18.89], [1.77, -9.5, 20.72], [1.89, -3.12, 20.81], [1.81, -1.06, 22.12], [3.66, -10.53, 21.86], [3.58, -8.47, 23.07], [1.94, -11.52, 23.25], [2.01, -9.41, 24.81], [-0.17, -6.42, 6.71], [9.17, -13.65, 8.49], [1.71, -7.43, 8.29], [1.82, -5.26, 9.44], [-0.02, -8.43, 9.7], [0.04, -6.29, 10.86], [10.88, -6.35, 10.77], [1.82, -7.37, 12.68], [9.12, -13.69, 12.68], [0.0, -8.42, 14.57], [1.82, -5.26, 14.57], [9.12, -15.79, 15.79], [0.0, -6.32, 15.79], [1.82, -7.37, 17.0], [9.12, -13.69, 17.0], [1.82, -5.26, 18.89], [0.0, -8.42, 18.89], [-0.05, -6.35, 20.72], [-1.76, -9.44, 20.83], [9.1, -13.7, 22.13], [1.83, -7.36, 21.88], [1.74, -5.3, 23.09], [0.11, -8.35, 23.28], [0.1, -6.16, 24.86], [8.94, -9.58, 6.71], [7.35, -10.49, 8.49], [-0.11, -4.27, 8.29], [0.0, -2.1, 9.44], [9.1, -11.59, 9.7], [9.16, -9.45, 10.86], [7.23, -12.67, 10.77], [0.0, -4.21, 12.68], [7.29, -10.53, 12.68], [9.12, -11.58, 14.57], [0.0, -2.11, 14.57], [7.29, -12.63, 15.79], [9.12, -9.48, 15.79], [0.0, -4.21, 17.0], [7.29, -10.53, 17.0], [0.0, -2.11, 18.89], [9.12, -11.58, 18.89], [9.07, -9.5, 20.72], [7.35, -12.6, 20.83], [7.29, -10.53, 22.14], [0.01, -4.2, 21.86], [-0.06, -2.16, 23.08], [9.24, -11.51, 23.25], [9.39, -9.43, 24.91], [7.12, -6.42, 6.71], [5.53, -7.34, 8.49], [9.01, -7.43, 8.29], [7.29, -14.74, 9.44], [7.28, -8.43, 9.7], [7.33, -6.29, 10.86], [5.41, -9.51, 10.77], [9.12, -7.37, 12.68], [5.47, -7.37, 12.68], [7.29, -8.42, 14.57], [7.29, -14.74, 14.57], [5.47, -9.48, 15.79], [7.29, -6.32, 15.79], [9.12, -7.37, 17.0], [5.47, -7.37, 17.0], [7.29, -14.74, 18.89], [7.29, -8.42, 18.89], [7.25, -6.34, 20.73], [5.54, -9.44, 20.81], [5.46, -7.38, 22.11], [9.12, -7.37, 21.91], [9.04, -5.31, 23.11], [7.41, -8.37, 23.27], [7.32, -6.28, 24.89], [0.98, -2.81, 47.03], [0.96, -2.79, 45.21], [2.41, -1.52, 44.85], [3.86, -5.96, 44.11], [2.06, -4.04, 44.11], [2.96, -5.0, 42.6], [4.41, -3.73, 42.47], [1.96, -3.9, 41.23], [3.96, -6.11, 41.23], [0.95, -2.79, 39.82], [2.41, -1.53, 39.82], [3.96, -6.11, 38.41], [1.96, -3.9, 38.41], [2.96, -5.0, 37.0], [4.42, -3.74, 37.0], [1.96, -3.9, 35.59], [3.96, -6.11, 35.59], [0.95, -2.79, 34.17], [2.41, -1.53, 34.17], [3.96, -6.11, 32.76], [1.96, -3.9, 32.76], [2.96, -4.99, 31.41], [4.6, -3.94, 31.36], [2.34, -3.72, 29.91], [3.7, -6.11, 29.87], [0.9, -2.8, 28.88], [0.28, -10.66, 28.75], [0.49, -3.02, 27.1], [4.99, -7.23, 47.03], [4.97, -7.21, 45.21], [6.43, -5.94, 44.85], [7.87, -10.38, 44.11], [6.07, -8.46, 44.11], [6.97, -9.42, 42.6], [8.42, -8.15, 42.47], [5.97, -8.32, 41.23], [7.97, -10.53, 41.23], [4.97, -7.21, 39.82], [6.42, -5.95, 39.82], [7.97, -10.53, 38.41], [5.97, -8.32, 38.41], [6.97, -9.42, 37.0], [8.43, -8.16, 37.0], [5.97, -8.32, 35.59], [7.97, -10.53, 35.59], [4.97, -7.21, 34.17], [6.42, -5.95, 34.17], [7.97, -10.53, 32.76], [5.97, -8.32, 32.76], [6.98, -9.42, 31.43], [8.27, -7.97, 31.27], [5.83, -8.63, 29.91], [7.94, -10.37, 29.9], [5.01, -7.2, 28.83], [6.44, -5.96, 29.54], [5.62, -7.03, 27.11], [9.0, -11.65, 47.03], [8.98, -11.63, 45.21], [-0.5, -4.05, 44.85], [0.94, -8.49, 44.11], [-0.86, -6.57, 44.11], [0.04, -7.53, 42.6], [1.49, -6.26, 42.47], [-0.96, -6.42, 41.23], [1.05, -8.63, 41.23], [8.98, -11.64, 39.82], [-0.5, -4.05, 39.82], [1.05, -8.63, 38.41], [-0.96, -6.42, 38.41], [0.04, -7.53, 37.0], [1.5, -6.27, 37.0], [-0.96, -6.42, 35.59], [1.05, -8.63, 35.59], [8.98, -11.64, 34.17], [-0.5, -4.05, 34.17], [1.05, -8.63, 32.76], [-0.96, -6.42, 32.76], [0.07, -7.54, 31.41], [1.31, -6.04, 31.27], [-1.09, -6.83, 29.88], [1.18, -8.42, 29.94], [9.06, -11.65, 28.86], [-0.28, -4.3, 29.51], [9.5, -11.46, 27.07], [2.07, -9.76, 47.03], [2.05, -9.74, 45.21], [3.51, -8.47, 44.85], [4.96, -12.91, 44.11], [3.16, -10.99, 44.11], [4.05, -11.95, 42.6], [5.5, -10.68, 42.47], [3.05, -10.85, 41.23], [5.06, -13.06, 41.23], [2.05, -9.74, 39.82], [3.51, -8.48, 39.82], [5.06, -13.06, 38.41], [3.05, -10.85, 38.41], [4.05, -11.95, 37.0], [5.51, -10.69, 37.0], [3.05, -10.85, 35.59], [5.06, -13.06, 35.59], [2.05, -9.74, 34.17], [3.51, -8.48, 34.17], [5.06, -13.06, 32.76], [3.05, -10.85, 32.76], [4.05, -11.95, 31.46], [5.57, -10.75, 31.53], [3.01, -10.84, 30.09], [4.94, -12.72, 29.8], [2.08, -9.8, 28.75], [3.43, -8.37, 28.38], [2.49, -10.64, 27.13], [7.91, -4.7, 47.03], [7.89, -4.69, 45.21], [7.52, -12.89, 44.85], [-0.15, -1.54, 44.11], [8.99, -5.94, 44.11], [9.89, -6.9, 42.6], [-1.42, -8.78, 42.47], [8.89, -5.79, 41.23], [-0.05, -1.69, 41.23], [7.88, -4.69, 39.82], [7.52, -12.9, 39.82], [-0.05, -1.69, 38.41], [8.89, -5.79, 38.41], [9.89, -6.9, 37.0], [-1.42, -8.79, 37.0], [8.89, -5.79, 35.59], [-0.05, -1.69, 35.59], [7.88, -4.69, 34.17], [7.52, -12.9, 34.17], [-0.05, -1.69, 32.76], [8.89, -5.79, 32.76], [9.89, -6.87, 31.42], [-1.21, -9.02, 31.39], [9.15, -5.65, 29.95], [10.58, -7.96, 29.85], [7.8, -4.63, 28.89], [7.42, -12.75, 28.6], [7.37, -4.75, 27.09]], "largest_force_eV_per_A": 0.059}, "notes_on_the_results": {"warnings": ["Alone, the slab of KPrO₂ has states deep in its gap, as a face that isn't fully reconstructed does. Its bare levels, the dipole and the work may therefore be far from a real surface's, and so may the line-up where the crystals hardly bond.", "The slab of ScF₃ carries a field, by which its levels are put 0.14 eV lower at the interface than in its middle. The values are less sure for that.", "ScF₃'s bare levels, and so the dipole, are those of its partly filled plane, and may be far from a real surface's. So may the line-up, where the crystals hardly bond.", "The joined cell has rearranged, moving an atom of F in ScF₃ by 1.8 Å, and another search could end elsewhere.", "Alone, the slab of ScF₃ has rearranged, moving an atom of F by 1.7 Å. Its bare levels are that slab's, and the work is measured against it."]}, "run_times": ["structure search with the learned potential PET-MAD and D3 (260 atoms): 695 s on 16 vCPUs (AMD EPYC).", "r²SCAN+rVV10 potentials and edges of a bulk crystal in our DFT code, 2 runs (4 atoms): 6 to 7 s each on 16 vCPUs (AMD EPYC).", "HSE06 band edges of a bulk crystal in our DFT code (4 atoms): 38 s on 16 vCPUs (AMD EPYC).", "HSE06 band edges of a bulk crystal in our DFT code (4 atoms): 5 s on 16 vCPUs (AMD EPYC).", "r²SCAN+rVV10 relaxation of a slab in our DFT code, 3 runs (120 to 260 atoms): 162 to 2,357 s each on 16 vCPUs (Intel Xeon).", "r²SCAN+rVV10 single point of a slab in our DFT code, 3 runs (120 to 260 atoms): 68 to 837 s each on 16 vCPUs (Intel Xeon)."]}